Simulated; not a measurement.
{"formula": "Ag2V2O7", "space_group": "C2/c", "property": "orbital make-up of the electronic states", "method": {"name": "r²SCAN, with Löwdin's projections of the states", "program": "our DFT code", "known_error": "In our tests on 61 crystals, our DFT code and VASP agreed within 0.05 eV on a centre and 1 point on a share nine times in ten, but another choice of orbitals often changes a share by 10 to 60% of itself, and typically moves a centre by 0.1 eV, or by 0.3 for an early metal's d and 0.7 for a metal's p."}, "notes": ["Our DFT code projects the states on free atoms' orbitals, made orthogonal by Löwdin's method, and our own script averages over energy, so counts and shares are approximate.", "A shell's centre is the mean energy of the middle 80% of its filled states, over all its element's atoms, and its marks are the means around their 10% and 90% points. Its count includes its share of the bonds, so a formally empty shell has one too.", "What a shell has below the lowest energy that is counted, as in the 2s bands of N, O and F, is left out, so its count can be short.", "Energies are from the valence-band top, and states are counted down to −12 eV. A shell may have gaps between its marks, so its centre is a mean and needn't be a level. Weight in a distant band can pull a mark far out, and the centre too.", "The shares of the highest filled and the lowest empty state are means over any states that are degenerate with them. Those within 0.3 eV can differ, since a flatter band nearby can outweigh that state.", "The rest of the states lies in shells that aren't named, such as most elements' outer s, or in no orbital, as between the atoms. Most metals' empty p shells aren't projected on, so their neighbours' counts and shares take in part of that weight.", "The remaining notes are on the crystal's structure and ground state.", "r²SCAN can choose the wrong magnetic order, or give one to a crystal that really has none."], "caution": "The crystal's structure or ground state is in some doubt; see the notes after the results.", "values": {"filled_shells": {"Ag 4d": {"electrons_per_atom": 9.3, "centre_eV": -3.03, "lower_mark_eV": -5.3, "upper_mark_eV": -1.0}, "V 3d": {"electrons_per_atom": 2.9, "centre_eV": -3.82, "lower_mark_eV": -5.3, "upper_mark_eV": -1.6}, "O 2p": {"electrons_per_atom": 4.8, "centre_eV": -3.1, "lower_mark_eV": -5.2, "upper_mark_eV": -1.0}}, "shares_within_0.3_eV_of_the_valence_band_top_percent": {"O 2p": 43, "Ag 4d": 39, "V 3d": 12, "the rest": 6}, "shares_within_0.3_eV_of_the_conduction_band_bottom_percent": {"Ag 4d": 42, "O 2p": 41, "V 3d": 12, "the rest": 5}, "shares_of_the_highest_filled_state_percent": {"O 2p": 52, "Ag 4d": 38, "V 3d": 6, "the rest": 5}, "shares_of_the_lowest_empty_state_percent": {"Ag 4d": 43, "O 2p": 34, "V 3d": 18, "the rest": 6}}, "structure": {"cell": {"a": 8.242, "b": 8.695, "c": 10.373, "beta": 113.68}, "sites": [["Ag", "8f", 0.2042, 0.0612, 0.4887], ["V", "8f", 0.214, 0.2753, 0.7827], ["O", "4e", 0, 0.65, 0.25], ["O", "8f", 0.1344, 0.1038, 0.1061], ["O", "8f", 0.2345, 0.1014, 0.8523], ["O", "8f", 0.2409, 0.2558, 0.6241]], "relaxed_in": "r²SCAN", "starting_structure": "a guess, made by putting other elements into another crystal's structure, and relaxing or resizing it with learned potentials"}, "ground_state": {"method": "r²SCAN", "program": "our DFT code", "energy_above_hull_meV_per_atom": 53, "magnetic_order": "antiferromagnetic"}, "notes_on_the_results": {"notes": ["The remaining notes are on the crystal's structure and ground state.", "Without a U, the gap in r²SCAN of a compound with moments on an open d shell can be several times too narrow."]}, "run_times": {"this_property": ["Our DFT code, r²SCAN single point with density of states (22 atoms, 75 k-points, 600-point k-mesh for the density of states, spin-polarised): 2.6 min on 16 vCPUs (AMD EPYC)."]}}